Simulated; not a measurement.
{"formula": "Y3AgSnS7", "space_group": "P6_3", "property": "effective masses", "method": {"name": "r²SCAN without spin–orbit coupling or phonons, as the bare bands' conductivity masses, averaged over each edge's carriers at 300 K", "program": "The DFT code and BoltzTraP2 26.3.1", "known_error": "In our tests against HSE06 with spin–orbit coupling, r²SCAN's mean masses were 8% off for the electrons of 12 semiconductors and 13% off for the holes of nine, which were mostly too light."}, "notes": ["A carrier's mass is the harmonic mean over directions.", "The distance to the next band is the least at one k-point, among the states within 0.1 eV of the edge.", "Coordinates of k are in the reciprocal axes of the conventional cell.", "The remaining notes are on the crystal's structure and ground state.", "r²SCAN puts Cu's and Ag's filled d levels too high, so such a compound's gap is typically 0.6 to 1.1 eV too narrow, and can close."], "values": {"electron_mass_mₑ": 0.77, "electron_masses_by_direction_mₑ": {"in the ab plane": 1.5, "along c": 0.39}, "electron_density_of_states_mass_mₑ": 1.4, "effective_density_of_conduction_states_at_300_K_per_cm3": 4.2e+19, "conduction_bottom_at": "near k = (0, 0, 0.36)", "distance_to_the_next_conduction_band_eV": 0.31, "hole_mass_mₑ": 2.3, "hole_masses_by_direction_mₑ": {"in the ab plane": 2.5, "along c": 1.9}, "hole_density_of_states_mass_mₑ": 4.3, "effective_density_of_valence_states_at_300_K_per_cm3": 2.2e+20, "valence_top_at": "M", "distance_to_the_next_valence_band_eV": 0.0}, "structure": {"cell": {"a": 9.785, "c": 6.264}, "sites": [["Ag", "2a", 0, 0, 0], ["Y", "6c", 0.1535, 0.3628, 0.2445], ["Sn", "2b", "1/3", "2/3", 0.806], ["S", "2b", "1/3", "2/3", 0.4247], ["S", "6c", 0.0847, 0.5626, -0.0108], ["S", "6c", 0.1223, 0.2717, 0.661]], "relaxed_in": "r²SCAN", "starting_structure": "a guess, made by putting other elements into another crystal's structure, and relaxing or resizing it with learned potentials"}, "ground_state": {"method": "r²SCAN", "program": "dft", "energy_above_hull_meV_per_atom": 41, "magnetic_order": "none"}, "run_times": {"this_property": ["r²SCAN single point with band energies, 6 runs (24 atoms, 36 k-points): from 14 s (bands at 20 k-points) to 98 s (bands at 320 k-points) on 16 vCPUs (AMD EPYC), summing to 6.0 min.", "r²SCAN single point with band energies (24 atoms, 36 k-points, bands at 1 k-point): 20 s on 4 vCPUs (AMD EPYC).", "BoltzTraP2, band interpolation and Boltzmann transport (24 atoms, 6 bands, 642 irreducible k-points): 21 s on 4 vCPUs (AMD EPYC).", "Together these used 99 vCPU-minutes."]}}